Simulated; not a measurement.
{"formula": "Sr5La6Ta4O24", "space_group": "C2/c", "property": "Bader charges", "method": {"name": "r²SCAN, with Bader's analysis of the density", "program": "our DFT code", "known_error": "In our tests on over 100 crystals, our DFT code's and VASP's mean charges of an element differed by 0.01 e in the median, and by about 0.3 e at most, in perchlorates, where our DFT code's match a calculation with all the electrons."}, "notes": ["Sites are numbered by element in the order of the structure's list, and are given only where an element's atoms differ by 0.05 e or more.", "A Bader charge is not an oxidation state: in a salt it's usually smaller, and in an alloy it also counts how the atoms share the space.", "Our own script averages the atoms' charges, and gives any maximum of the density on a bond between two like atoms of a non-metal or metalloid to those atoms.", "The values leave out spin–orbit coupling.", "The remaining notes are on the crystal's structure and ground state.", "In a wide-gap oxide of Ti, V, Nb, Ta, Mo or W, the gap in r²SCAN is typically 0 to 15% below the measured edge of absorption, by our tests."], "structure": {"cell": {"a": 16.43, "b": 16.574, "c": 11.624, "beta": 134.8}, "sites": [["Sr", "4e", 0, 0.1135, 0.25], ["Sr", "4e", 0, 0.6354, 0.25], ["Sr", "4e", 0, 0.8564, 0.25], ["Sr", "8f", 0.2331, 0.115, 0.777], ["La", "8f", 0.0244, 0.284, 0.4819], ["La", "8f", 0.2036, 0.1336, 0.1865], ["La", "8f", 0.2075, 0.4671, 0.4337], ["Ta", "4a", 0, 0, 0], ["Ta", "4b", 0, 0.5, 0], ["Ta", "4c", 0.25, 0.25, 0], ["Ta", "4d", 0.25, 0.25, 0.5], ["O", "8f", 0.005, 0.1174, 0.5411], ["O", "8f", 0.0799, 0.4095, 0.1618], ["O", "8f", 0.1012, 0.4718, 0.9678], ["O", "8f", 0.1136, 0.4254, 0.6819], ["O", "8f", 0.1202, 0.2238, 0.2623], ["O", "8f", 0.1235, 0.0264, 0.2408], ["O", "8f", 0.1306, 0.2675, 0.0051], ["O", "8f", 0.1289, 0.0084, 0.5196], ["O", "8f", 0.1339, 0.2571, 0.7612], ["O", "8f", 0.1729, 0.1787, 0.5329], ["O", "8f", 0.1725, 0.3426, 0.5053], ["O", "8f", 0.2189, 0.1323, 0.9819]], "relaxed_in": "r²SCAN", "starting_structure": "a guess, made by putting other elements into another crystal's structure, and relaxing or resizing it with learned potentials"}, "values": {"mean_charges_e": {"Sr": 1.61, "La": 2.15, "Ta": 2.97, "O": -1.37}, "charges_of_unlike_sites_e": {"Ta1": 2.94, "Ta2": 3.0, "Ta3": 2.93, "Ta4": 2.99}, "mean_basin_volumes_Å3": {"Sr": 16.1, "La": 18.2, "Ta": 9.0, "O": 14.0}}, "ground_state": {"method": "r²SCAN", "program": "our DFT code", "energy_above_hull_meV_per_atom": 0, "magnetic_order": "none"}, "run_times": {"this_property": ["Our DFT code, r²SCAN single point with Bader charges (78 atoms, 48 k-points): 1.7 min on 16 vCPUs (Intel Xeon)."]}}